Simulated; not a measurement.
{"title": "Diffusion of In through Ti₂N, as an interstitial", "series": ["Guests in Ti₂N, between the sites", "In in conducting nitrides, between the sites"], "method": "Plane-wave PAW DFT in our DFT code, in a neutral periodic cell of the ideal crystal, of fixed size, at 0 K, with no zero-point energy or spin–orbit coupling. The learned potential PET-MAD-S 1.6 proposed starting structures, and gives none of the values. r²SCAN relaxed them with quicker settings: a 2×2×2 k-mesh, a smearing of 0.2 eV, coarser grids, larger cores for a host's late metals, and plane waves that fade out around 390 eV. r²SCAN's energies are single points at those structures, on a 6×6×6 mesh (interpolated from a coarser one) with that cutoff at 510 eV and a search for lower electronic and magnetic states, and are extrapolated from a smearing of 0.1 eV to none. PBEsol, RPBE and optB86b-vdW gave single points on the coarse mesh, with spin only where r²SCAN has moments and with those structures stretched to each one's own lattice, and take r²SCAN's correction for the mesh.", "search": "The potential found 14 forms and tried 62 paths between them. r²SCAN then made 18 relaxations, screened the saddles that could matter by single points, and made 9 climbing-image elastic bands, from bent starts. No saddle's vibrations were calculated. The search lets the guest push out a host atom that stays near, but adds no other defect to the ideal crystal. This is diffusion through the perfect lattice, while in a real film grain boundaries are often much faster.", "definitions": "The migration barrier is the highest saddle of the lowest path found on which the guest can travel without end, over the defect's lowest form. The highest saddle over the guest's own element is the solution energy plus the barrier. The guest comes from body-centred tetragonal In. A relaxation volume is by how much the defect would swell the crystal at a fixed shape (which the bulk modulus also assumes), and directions are on the conventional cell's three axes.", "known_errors": "Interstitials' barriers in compounds haven't been checked against measurements. In tests, a final mesh 1.6 times as dense moved 9 barriers by 0.01 eV on average (0.4% of their size, and 0.03 eV at most), and 21 vacancies' formation energies by 0.03 eV on average (1.4% of their size, and 0.13 eV at most). Cells of twice the size moved 14 barriers by 0.09 eV on average (3.0% of their size, and 0.39 eV at most), and 12 vacancies' formation energies by 0.07 eV on average (2.3% of their size, and 0.29 eV at most). VASP in our DFT code's place moved 7 barriers by 0.01 eV on average (0.3% of their size, and 0.02 eV at most), and 4 vacancies' formation energies by 0.01 eV on average (0.3% of their size, and 0.02 eV at most). The search can miss a lower path or form. Of 53 routes that a test searched again, twice as hard and with other potentials, 4 ended with a saddle or a resting form over 0.1 eV lower, and 2 with one that much higher, by up to 23% of the barrier. ", "doubts": ["Some of these results are doubtful; see the notes after them."], "host": {"name": "Ti₂N", "structure": "anti-rutile", "space_group": "P4_2/mnm (136)", "r²SCAN lattice constants, Å": [4.935, 4.935, 3.023], "r²SCAN bulk modulus, GPa": 217, "supercell": "96 sites, at least 11.57 Å from their images", "formation energy, eV per atom": {"r²SCAN": -1.47, "PBEsol": -1.47, "RPBE": -1.18, "optB86b-vdW": -1.45}, "r²SCAN chemical potentials, in eV from the pure elements'": {"Ti-rich": {"Ti": 0.0, "N": -4.4}, "N-rich": {"Ti": -2.2, "N": 0.0}}}, "values": {"migration barrier, eV": {"r²SCAN": 0.28, "PBEsol": 0.29, "RPBE": 0.27, "optB86b-vdW": 0.28}, "solution energy, eV": {"r²SCAN": 6.77, "PBEsol": 6.49, "RPBE": 6.66, "optB86b-vdW": 6.37}, "highest saddle over the guest's own element, eV": {"r²SCAN": 7.05, "PBEsol": 6.79, "RPBE": 6.94, "optB86b-vdW": 6.65}, "directions": "That barrier is for travel along [0 0 1] or any equivalent.", "migration barrier in all three dimensions, eV": {"r²SCAN": 2.04, "PBEsol": 2.24, "RPBE": 1.87, "optB86b-vdW": 2.13}, "agreement": "r²SCAN, PBEsol, RPBE and optB86b-vdW put the migration barrier from 0.27 to 0.29 eV, a spread of 7% of r²SCAN's value."}, "rates": {"about": "Each is log₁₀ of a rate in s⁻¹, as ν exp(−E/kT) with that functional's energy. ν is 2.3 THz, the frequency in a sine-shaped well of the limiting hop's r²SCAN height, length and mass. That leaves out the entropy and the number of equivalent hops, which can add two or more decades, and an error of 0.1 eV is 0.75 decades at 400 °C. Where the barrier is under a few kT, this law doesn't hold.", "one interstitial's passages over the highest saddle": {"100 °C": {"r²SCAN": 8.5, "PBEsol": 8.4, "RPBE": 8.7, "optB86b-vdW": 8.6}, "400 °C": {"r²SCAN": 10.2, "PBEsol": 10.2, "RPBE": 10.3, "optB86b-vdW": 10.3}, "800 °C": {"r²SCAN": 11.0, "PBEsol": 11.0, "RPBE": 11.1, "optB86b-vdW": 11.0}}}, "the lowest form, in r²SCAN": {"form": "The guest lies off the sites, 1.93 Å from the nearest.", "guest's nearest atoms' distances, Å": {"Ti": [2.41, 2.42, 2.42, 2.42, 2.84, 2.84, 2.84, 2.84], "N": [2.68, 2.68, 2.68, 2.68]}, "guest's moment, μB": 0.0, "relaxation volume, Å³": 18.6, "atoms around the guest (x y z from it, Å)": "Ti -1.31 -1.84 -0.84; Ti 1.31 1.84 -0.84; Ti 1.84 -1.31 0.85; Ti -1.84 1.31 0.85; N 2.58 -0.02 -0.74; N -0.02 -2.57 0.75; N -2.58 0.02 -0.74; N 0.02 2.58 0.75; Ti 1.45 -0.99 -2.23; Ti -1.45 0.99 -2.23; Ti -0.99 -1.45 2.23; Ti 0.99 1.45 2.23; N -0.02 -2.51 -2.28; N 0.02 2.52 -2.28; N 2.51 -0.02 2.28; N -2.52 0.02 2.28"}, "the highest saddle, in r²SCAN": {"on a hop in which": "the guest moves 1.52 Å", "guest's nearest atoms' distances, Å": {"Ti": [2.36, 2.36, 2.55, 2.55, 2.55, 2.55], "N": [2.55, 2.55, 2.98, 2.98, 2.98, 2.98]}, "guest's moment, μB": 0.0, "relaxation volume, Å³": 19.1, "atoms around the guest (x y z from it, Å)": "Ti 1.35 -1.94 0.00; Ti -1.36 1.93 0.00; Ti 1.63 1.17 1.57; Ti 1.63 1.17 -1.57; N 2.55 0.01 0.00; Ti -1.63 -1.18 1.57; Ti -1.63 -1.18 -1.57; N -2.55 -0.01 0.00; N -0.04 2.56 1.51; N -0.04 2.56 -1.51; N 0.03 -2.57 1.51; N 0.03 -2.57 -1.51; Ti -1.00 1.47 2.99; Ti -1.00 1.47 -2.99; Ti 0.99 -1.48 -2.99; Ti 0.99 -1.48 2.99"}, "path": {"about": "Energies here are r²SCAN's with the quicker settings, over form A, which is the lowest with the final ones. These hops can be repeated without end, and each round advances the guest by 1.51 Å along [0 0 1] on average.", "forms": {"A": {"energy, eV": 0.0, "form": "The guest lies off the sites, 1.93 Å from the nearest."}}, "hops": [{"from": "A", "to": "A", "in which": "the guest moves 1.52 Å", "top, eV": 0.29}]}, "notes_on_the_results": {"doubts": ["With the quicker settings r²SCAN also found a structure 0.12 eV under the lowest interstitial, in which the defect has come apart or disordered the host. It isn't counted."]}, "run_times": ["r²SCAN relaxation of the perfect supercell, in our DFT code (96 atoms): 59 s on 16 vCPUs (AMD EPYC).", "r²SCAN single points at the full cutoff, on the fine mesh with a search for lower electronic states, and on the coarse mesh, in our DFT code (96 atoms): 1,086 s on 16 vCPUs (Intel Xeon).", "single points in PBEsol, RPBE, optB86b-vdW, in our DFT code (96 atoms): 85 s on 8 vCPUs (AMD EPYC).", "relaxations of a reference crystal or molecule in each functional, in our DFT code, 8 runs (2 to 6 atoms): 7 to 43 s each on 8 vCPUs (AMD EPYC).", "a search for forms and paths with the learned potential PET-MAD-S 1.6, which only proposes structures (97 atoms): 1,137 s on 8 vCPUs (Intel Xeon).", "a stretch of the search for the lowest path, which is many r²SCAN relaxations and elastic bands, in our DFT code (97 atoms): 181 s on one H100.", "r²SCAN single points at the full cutoff, on the fine mesh with a search for lower electronic states, and on the coarse mesh, in our DFT code, 3 runs (97 atoms): 30 to 44 s each on one H100.", "single points in PBEsol, RPBE, optB86b-vdW, in our DFT code (97 atoms): 20 s on one H100."]}